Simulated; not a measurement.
{"material": "F-43m GaAs(111)B on Fddd RuAl₂(001)", "family": "junctions of semiconductors and insulators", "design": {"substrate": "RuAl2", "film": "GaAs", "fit": 1}, "method": "One abrupt interface between two stoichiometric slabs in vacuum, at 0 K, with the film strained to the substrate. Indices are on the axes of each space group's standard setting. Each crystal was relaxed beforehand in r²SCAN+rVV10 in VASP. The learned potential PET-MAD ranked its faces and endings, and with D3 chose the arrangement, and but for magnetic metals and some other magnets set the film's thinning and inner displacements and each slab's far face, which DFT holds as they are. r²SCAN+rVV10 in our DFT code (PAW, 480 eV, dipole correction) relaxed up to 6 Å on each side of the interface, and the same atoms of each slab alone, for up to three pairs of endings. The values are those of the pair with the highest work of separation less the cost of its two cuts, which is the potential's less what the bare slabs gain in DFT. Band edges are those of the unstrained bulk crystals in HSE06, plus any spin–orbit shift from r²SCAN in VASP, lined up by the atoms' potentials in each slab's middle, and followed to the interface along any field there.", "check_against_measurements": {"summary": "The valence offsets were compared with published measurements on 103 pairs, whatever face was measured, and the conduction offsets on 40, many of them derived from measured gaps. They were 0.91 and 0.93 eV off (root mean square). Half of the valence offsets were within 0.38 eV, but 19 missed by over 1 eV, and the worst by 3.9 eV. Sorted afterwards, those with a face that is said to be made neutral by a partly filled plane, or with a warning of a field, did no better than predicting no change, and those with a gap of over 6 eV were about 1.2 eV off. The work and the dipole are unchecked. About a fifth of the library was added after this comparison: most of its magnets, ordered alloys and semimetals, every crystal of over 24 atoms, and those with Pr, Nd or a noble gas.", "properties": {"valence offset": {"bar": "missed, with a mean error in a change of 0.92 eV, against a bar of 0.35 and 1.76 for predicting no change", "least_change_taken_as_resolved": "0.95 eV"}, "conduction offset": {"bar": "missed, with a mean error in a change of 0.70 eV, against a bar of 0.35 and 1.42 for predicting no change", "least_change_taken_as_resolved": "0.95 eV"}}}, "known_limit": "Our DFT code often warns that a k-mesh, which is shifted off Γ, lacks the crystal's symmetry. For 107 bulk crystals with that warning, the HSE06 gaps were within 0.1 eV of VASP's. Its effect on the slabs is untested.", "warnings": ["Nothing tests how far the two crystals would react in time, or whether this interface could be grown. Other faces, endings or oxygen contents can give very different values."], "caution": "Some of these results are doubtful; see the notes after them.", "substrate": {"formula": "RuAl2", "space_group": "Fddd", "lattice_lengths_A": [4.699, 7.963, 8.772], "face": "(001)", "cells_in_the_ending": 1, "outer_planes_before_relaxing": "RuAl₂, RuAl₂ at 2.2 Å", "on_the_relaxed_bare_face": "each element's outermost atom lies at a depth of 0.0 Å for Al and 0.1 Å for Ru", "hse06_gap_eV": 0.59, "r2scan_rvv10_gap_without_spin_orbit_coupling_eV": 0.18, "spin_orbit_coupling_included": true, "bare_ionisation_energy_eV": 4.35, "bare_electron_affinity_eV": 3.76}, "film": {"formula": "GaAs", "space_group": "F-43m", "lattice_lengths_A": [5.65, 5.65, 5.65], "face": "(111)B", "cells_in_the_ending": 4, "outer_planes_before_relaxing": "As₃, Ga₄ at 0.8 Å", "on_the_relaxed_bare_face": "each element's outermost atom lies at a depth of 0.0 Å for As and 1.1 Å for Ga", "note": "The lattice lengths are the unstrained crystal's, and the bare levels the strained film's.", "hse06_gap_eV": 1.31, "r2scan_rvv10_gap_without_spin_orbit_coupling_eV": 1.02, "spin_orbit_coupling_included": true, "bare_ionisation_energy_eV": 5.85, "bare_electron_affinity_eV": 4.55}, "fit": "4 cells of GaAs(111)B on 3 of RuAl₂(001), with [1-10] along [010], in 56.1 Å² and 155 atoms; the film is strained by +1.9% and −0.3% in the plane and −0.3% along its normal", "values": {"valence_offset_eV": -0.75, "conduction_offset_eV": -0.04, "work_of_separation_J_per_m2": 1.88, "shortest_distance_across_A": 2.54, "interface_dipole_eV": 0.75, "alignment": "between types I and II, as the two conduction edges are nearly level"}, "standard_errors": {"valence_offset_eV": 0.2, "conduction_offset_eV": 0.2, "interface_dipole_eV": 0.2}, "definitions": {"valence_offset_eV": "The film's valence edge less the substrate's.", "conduction_offset_eV": "The film's conduction edge less the substrate's.", "work_of_separation_J_per_m2": "The energy to part the interface into two relaxed slabs, with the film still strained.", "shortest_distance_across_A": "The shortest distance between an atom of the substrate and one of the film.", "interface_dipole_eV": "How far joining raises the film's levels against the substrate's, from where a common vacuum level puts them.", "standard_errors": "Rough allowances for tied endings, a field in a slab, charge in r²SCAN's bands or a semimetal's gap on the k-mesh. They aren't statistical, and leave out the method's own error."}, "search": ["the learned potential PET-MAD, with D3's dispersion, relaxed 32 placings of 2 pairs of endings, and has a work of separation of 1.77 J/m² for this one", "RuAl₂ ends, before relaxing and in one cell of its face, in RuAl₂, RuAl₂ at 2.2 Å", "GaAs(111)B is made neutral by a partly filled outer plane, and ends, before relaxing and in 4 cells of its face, in As₃, Ga₄ at 0.8 Å"], "other_endings": ["in the same DFT with GaAs ending in Ga, As₄ at 2.4 Å, which ranks 0.19 J/m² behind: valence offset −0.55 eV, conduction offset +0.16 eV, dipole −0.02 eV and work of separation 1.55 J/m², with a bare ionisation energy of 4.89 eV for GaAs and Ga–Ru nearest across (its joined cell's furthest atom, of Ga, moved 1.59 Å; less sure, for states deep in a bare slab's gap, a rearranged joined cell and a rearranged bare slab)"], "bonding": "shortest distance across 2.54 Å (As–Al, the film's atom first); contacts within 1.17 times their covalent radii and 0.7 Å of both atoms' shortest: As–Al 5.3 per nm² at 2.54–2.56 Å, Ga–Ru 5.3 per nm² at 2.61–2.62 Å, As–Ru 5.3 per nm² at 2.62–2.63 Å, Ga–Al 5.3 per nm² at 2.73–2.78 Å", "structure": {"cell_A": [[6.857, 4.047, 0.0], [-7.011, 4.047, 0.0], [0.0, 0.0, 60.48]], "symbols": "Ru Al Al Ru Al Al Ru Al Al Ru Al Al Ru Al Al Ru Al Al Ru Al Al Ru Al Al Ru Al Al Ru Al Al Ru Al Al Ru Al Al Ru Al Al Ru Al Al Ru Al Al Ru Al Al Ru Al Al Ru Al Al Ru Al Al Ru Al Al Ru Al Al Ru Al Al Ru Al Al Ru Al Al Ru Al Al Ru Al Al Ru Al Al Ru Al Al Ru Al Al Ru Al Al Ru Al Al Ru Al Al Ru Al Al As Ga Ga Ga Ga As As As As Ga Ga Ga Ga As As As As Ga Ga Ga Ga As As As As Ga Ga Ga Ga As As As As Ga Ga Ga Ga As As As As Ga Ga Ga Ga As As As As Ga Ga Ga Ga As As As", "substrate_atoms": 99, "positions_from_the_learned_potential_A": [[-1.27, 6.07, 7.55], [1.1, 4.7, 7.35], [0.98, 7.43, 7.35], [-2.39, 4.04, 9.7], [-0.13, 5.37, 9.62], [-4.66, 2.72, 9.62], [-0.08, 4.04, 11.85], [-0.1, 6.76, 11.82], [2.18, 5.38, 11.82], [1.04, 6.07, 14.01], [-3.56, 3.36, 14.01], [-1.22, 4.74, 14.01], [-1.27, 6.07, 16.21], [1.09, 4.74, 16.21], [0.99, 7.4, 16.21], [-2.39, 4.05, 18.4], [-0.13, 5.38, 18.4], [-4.65, 2.72, 18.4], [-0.08, 4.05, 20.59], [-0.1, 6.76, 20.59], [2.18, 5.38, 20.59], [1.04, 6.07, 22.79], [-3.56, 3.36, 22.79], [-1.22, 4.74, 22.79], [-1.27, 6.07, 24.96], [1.08, 4.75, 24.98], [0.97, 7.41, 24.96], [-2.38, 4.03, 27.15], [-0.15, 5.39, 27.19], [-4.65, 2.72, 27.13], [-0.08, 3.99, 29.3], [-0.14, 6.8, 29.45], [2.2, 5.41, 29.32], [1.12, 2.02, 7.55], [-3.53, 4.7, 7.35], [3.36, 3.39, 7.35], [-0.16, 8.09, 9.7], [-4.75, 5.37, 9.62], [4.59, 2.72, 9.62], [-4.7, 4.04, 11.85], [2.29, 2.71, 11.82], [-2.45, 5.38, 11.82], [3.43, 2.02, 14.01], [5.69, 3.36, 14.01], [1.17, 0.69, 14.01], [1.12, 2.02, 16.21], [-3.53, 4.74, 16.21], [3.37, 3.36, 16.21], [0.0, 0.0, 18.4], [2.26, 1.33, 18.4], [4.6, 2.72, 18.4], [-4.7, 4.05, 20.59], [2.29, 2.72, 20.59], [-2.44, 5.38, 20.59], [3.43, 2.02, 22.79], [5.69, 3.36, 22.79], [1.17, 0.69, 22.79], [1.12, 2.02, 24.96], [-3.52, 4.74, 24.97], [3.36, 3.36, 24.96], [-0.16, 8.07, 27.15], [-4.76, 5.36, 27.15], [4.58, 2.72, 27.13], [-4.68, 4.05, 29.29], [2.24, 2.73, 29.3], [-2.4, 5.34, 29.31], [3.35, 6.07, 7.55], [5.72, 4.7, 7.35], [-1.26, 3.39, 7.35], [2.23, 4.04, 9.7], [4.49, 5.37, 9.62], [-0.04, 2.72, 9.62], [4.54, 4.04, 11.85], [-2.33, 2.71, 11.82], [-0.06, 1.33, 11.82], [-1.19, 2.02, 14.01], [1.06, 3.36, 14.01], [3.41, 4.74, 14.01], [3.35, 6.07, 16.21], [-1.14, 0.69, 16.21], [-1.25, 3.36, 16.21], [2.23, 4.05, 18.4], [4.49, 5.38, 18.4], [-0.02, 2.72, 18.4], [4.55, 4.05, 20.59], [-2.33, 2.72, 20.59], [-0.05, 1.33, 20.59], [-1.19, 2.02, 22.79], [1.06, 3.36, 22.79], [3.41, 4.74, 22.79], [-3.51, 2.02, 24.96], [-1.16, 0.69, 24.98], [-1.25, 3.35, 24.97], [2.24, 4.06, 27.13], [-2.37, 1.38, 27.2], [-0.0, 2.72, 27.13], [4.49, 4.02, 29.29], [-2.39, 2.72, 29.6], [-0.11, 1.33, 29.3], [-1.2, 4.59, 53.13], [-0.2, 6.4, 51.58], [-3.27, 4.58, 51.58], [-0.14, 2.8, 51.58], [3.43, 4.57, 50.71], [-2.32, 2.59, 50.46], [1.09, 4.6, 50.46], [-2.39, 6.6, 50.47], [-5.83, 4.6, 51.07], [1.12, 4.62, 48.03], [-2.33, 2.58, 48.03], [-5.83, 4.62, 48.36], [-2.41, 6.65, 48.04], [5.72, 4.63, 47.32], [2.29, 2.6, 47.32], [-1.22, 4.63, 47.32], [2.21, 6.65, 47.32], [2.3, 2.6, 44.87], [5.72, 4.62, 44.87], [2.22, 6.64, 44.87], [-1.21, 4.62, 44.87], [-0.1, 6.65, 44.06], [-3.53, 4.63, 44.06], [-0.02, 2.6, 44.06], [3.41, 4.63, 44.06], [-3.52, 4.62, 41.62], [-0.09, 6.64, 41.62], [3.41, 4.62, 41.62], [-0.02, 2.6, 41.62], [1.09, 4.63, 40.81], [-2.33, 2.6, 40.81], [-5.84, 4.63, 40.81], [-2.41, 6.65, 40.81], [-2.33, 2.6, 38.36], [1.1, 4.62, 38.36], [-2.4, 6.64, 38.36], [-5.83, 4.62, 38.36], [2.29, 2.6, 37.56], [5.72, 4.63, 37.56], [2.21, 6.65, 37.56], [-1.22, 4.63, 37.56], [5.68, 4.71, 35.14], [2.28, 2.62, 35.0], [-1.27, 4.58, 35.14], [2.28, 6.65, 35.14], [-3.53, 4.6, 34.18], [-0.11, 6.68, 34.69], [3.43, 4.69, 34.18], [-0.1, 2.64, 34.19], [-0.08, 6.62, 32.37], [-3.56, 4.41, 31.67], [-0.4, 2.76, 31.67], [3.68, 4.86, 31.65], [1.12, 4.71, 31.49], [-2.31, 6.64, 31.46], [-6.01, 4.61, 31.45]], "relaxed_positions_A": [[-1.27, 6.07, 7.55], [1.1, 4.7, 7.35], [0.98, 7.43, 7.35], [-2.39, 4.04, 9.7], [-0.13, 5.37, 9.62], [-4.66, 2.72, 9.62], [-0.08, 4.04, 11.85], [-0.1, 6.76, 11.82], [2.18, 5.38, 11.82], [1.04, 6.07, 14.01], [-3.56, 3.36, 14.01], [-1.22, 4.74, 14.01], [-1.27, 6.07, 16.21], [1.09, 4.74, 16.21], [0.99, 7.4, 16.21], [-2.39, 4.05, 18.4], [-0.13, 5.38, 18.4], [-4.65, 2.72, 18.4], [-0.08, 4.05, 20.59], [-0.1, 6.76, 20.59], [2.18, 5.38, 20.59], [1.04, 6.07, 22.79], [-3.56, 3.36, 22.79], [-1.22, 4.74, 22.79], [-1.27, 6.07, 24.98], [1.09, 4.75, 24.98], [0.99, 7.41, 24.97], [-2.38, 4.03, 27.18], [-0.15, 5.38, 27.2], [-4.66, 2.7, 27.16], [-0.09, 3.99, 29.36], [-0.1, 6.78, 29.41], [2.2, 5.39, 29.36], [1.12, 2.02, 7.55], [-3.53, 4.7, 7.35], [3.36, 3.39, 7.35], [-0.16, 8.09, 9.7], [-4.75, 5.37, 9.62], [4.59, 2.72, 9.62], [-4.7, 4.04, 11.85], [2.29, 2.71, 11.82], [-2.45, 5.38, 11.82], [3.43, 2.02, 14.01], [5.69, 3.36, 14.01], [1.17, 0.69, 14.01], [1.12, 2.02, 16.21], [-3.53, 4.74, 16.21], [3.37, 3.36, 16.21], [0.0, 0.0, 18.4], [2.26, 1.33, 18.4], [4.6, 2.72, 18.4], [-4.7, 4.05, 20.59], [2.29, 2.72, 20.59], [-2.44, 5.38, 20.59], [3.43, 2.02, 22.79], [5.69, 3.36, 22.79], [1.17, 0.69, 22.79], [1.12, 2.02, 24.97], [-3.52, 4.73, 24.97], [3.37, 3.36, 24.97], [-0.16, 8.09, 27.17], [-4.75, 5.35, 27.15], [4.59, 2.73, 27.16], [-4.67, 4.05, 29.33], [2.25, 2.71, 29.3], [-2.38, 5.34, 29.35], [3.35, 6.07, 7.55], [5.72, 4.7, 7.35], [-1.26, 3.39, 7.35], [2.23, 4.04, 9.7], [4.49, 5.37, 9.62], [-0.04, 2.72, 9.62], [4.54, 4.04, 11.85], [-2.33, 2.71, 11.82], [-0.06, 1.33, 11.82], [-1.19, 2.02, 14.01], [1.06, 3.36, 14.01], [3.41, 4.74, 14.01], [3.35, 6.07, 16.21], [-1.14, 0.69, 16.21], [-1.25, 3.36, 16.21], [2.23, 4.05, 18.4], [4.49, 5.38, 18.4], [-0.02, 2.72, 18.4], [4.55, 4.05, 20.59], [-2.33, 2.72, 20.59], [-0.05, 1.33, 20.59], [-1.19, 2.02, 22.79], [1.06, 3.36, 22.79], [3.41, 4.74, 22.79], [-3.5, 2.02, 24.98], [-1.15, 0.69, 24.99], [-1.25, 3.35, 24.98], [2.23, 4.06, 27.15], [-2.36, 1.37, 27.21], [-0.0, 2.71, 27.16], [4.5, 4.04, 29.35], [-2.4, 2.73, 29.55], [-0.1, 1.31, 29.35], [-1.2, 4.59, 53.17], [-0.2, 6.4, 51.62], [-3.27, 4.58, 51.62], [-0.15, 2.8, 51.62], [3.43, 4.58, 50.75], [-2.32, 2.59, 50.5], [1.09, 4.6, 50.5], [-2.39, 6.6, 50.51], [-5.84, 4.6, 51.11], [1.11, 4.62, 48.08], [-2.34, 2.58, 48.08], [-5.84, 4.62, 48.41], [-2.41, 6.65, 48.08], [5.71, 4.63, 47.36], [2.29, 2.61, 47.36], [-1.22, 4.63, 47.36], [2.21, 6.65, 47.36], [2.29, 2.6, 44.91], [5.72, 4.62, 44.91], [2.22, 6.64, 44.91], [-1.21, 4.62, 44.91], [-0.1, 6.65, 44.11], [-3.53, 4.63, 44.11], [-0.03, 2.61, 44.11], [3.4, 4.63, 44.11], [-3.53, 4.62, 41.66], [-0.1, 6.64, 41.66], [3.41, 4.62, 41.66], [-0.02, 2.6, 41.66], [1.09, 4.63, 40.85], [-2.34, 2.61, 40.85], [-5.84, 4.63, 40.85], [-2.41, 6.65, 40.85], [-2.33, 2.6, 38.4], [1.1, 4.62, 38.4], [-2.41, 6.64, 38.4], [-5.84, 4.62, 38.4], [2.29, 2.61, 37.6], [5.71, 4.63, 37.6], [2.21, 6.65, 37.6], [-1.22, 4.63, 37.6], [5.68, 4.7, 35.18], [2.27, 2.61, 35.01], [-1.27, 4.59, 35.17], [2.28, 6.66, 35.18], [-3.53, 4.59, 34.21], [-0.11, 6.68, 34.74], [3.43, 4.7, 34.22], [-0.12, 2.64, 34.21], [-0.09, 6.66, 32.41], [-3.57, 4.49, 31.67], [-0.33, 2.75, 31.66], [3.62, 4.83, 31.68], [1.09, 4.75, 31.58], [-2.34, 6.66, 31.55], [-6.0, 4.62, 31.51]], "largest_force_eV_per_A": 0.055}, "notes_on_the_results": {"warnings": ["The slab of RuAl₂ carries a field, by which its levels are put 0.16 eV lower at the interface than in its middle. The values are less sure for that.", "Alone, the slab of RuAl₂ has states deep in its gap, as a face that isn't fully reconstructed does. Its bare levels, the dipole and the work may therefore be far from a real surface's, and so may the line-up where the crystals hardly bond.", "Alone, the slab of GaAs has states deep in its gap, as a face that isn't fully reconstructed does. Its bare levels, the dipole and the work may therefore be far from a real surface's, and so may the line-up where the crystals hardly bond.", "In r²SCAN's narrower gaps the two crystals' bands overlap, so charge that passes between them may make the offsets too small."]}, "run_times": ["structure search with the learned potential PET-MAD and D3 (155 atoms): 345 s on 16 vCPUs (AMD EPYC).", "r²SCAN+rVV10 potentials and edges of a bulk crystal in our DFT code, 2 runs (2 to 6 atoms): 6 to 9 s each on 16 vCPUs (AMD EPYC, Intel Xeon).", "HSE06 band edges of a bulk crystal in our DFT code, 2 runs (2 to 6 atoms): 11 to 12 s each on 16 vCPUs (Intel Xeon).", "r²SCAN+rVV10 relaxation of a slab in our DFT code, 5 runs (56 to 155 atoms): 36 to 373 s each on 16 vCPUs (AMD EPYC, Intel Xeon).", "r²SCAN+rVV10 single point of a slab in our DFT code, 5 runs (56 to 155 atoms): 91 to 390 s each on 16 vCPUs (AMD EPYC, Intel Xeon)."]}